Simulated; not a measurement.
{"reaction": "Rh(EtCp)(cod) + CH3 → Rh(cyclo[CH2CH2CHCHCH2CHCHCH])(EtCp) + CH4", "what": "Abstraction in the gas: CH3 takes H from C.", "abbreviations": {"EtCp": "ethylcyclopentadienyl, C7H9", "cod": "1,5-cyclooctadiene, C8H12"}, "about": "One reaction of two uncharged molecules in the gas. The first is a precursor for atomic layer or chemical vapour deposition, a fragment of one or the product of its earlier exchanges, and the other a co-reactant, etchant, by-product or radical that it may meet. Such reactions run where doses overlap, and are only analogues of those on a surface. The reaction was listed by rule, so the same pair may react faster in another way, and its molecules may never have been made. Each is taken as a monomer, though some, such as BH3 and many of Al's, dimerise. Formulas show which atoms are joined, and no multiple bonds.", "method": {"program": "PySCF 2.15.1, in Gaussian basis sets with density fitting. Elements beyond Kr have scalar-relativistic core potentials, and lighter ones no relativity.", "search": "The learned potential OrbMol-v2 searched each molecule's shapes, conformers and spins. It sought the path from random guesses with the bonds half made, and by drawing the free molecules together, and followed each saddle down on both sides. Isomers of one complex are taken to interconvert freely.", "structures": "The lowest few forms of each molecule and the lowest path's saddles were relaxed in ωB97X-D3(BJ), in def2-TZVP with def2-SVP on C and H. So were that path's intermediates, and the reactants' complex and the deepest one where the potential binds them by over 34 kJ/mol, in one whole spin. That functional also gave the harmonic vibrations (by finite differences), the dipoles, the Mayer bond orders and the Hirshfeld charges, whose free atoms are spherical, spin-restricted Hartree–Fock ones.", "energies": "Single points on those structures in def2-TZVPD, with no counterpoise correction. ωB97M-V is the main method, and each molecule has the spin that is lowest in it. Open shells are unrestricted, and so is a singlet saddle, pair's complex or molecule with a partly filled d shell, where ωB97X-D3(BJ) finds that lower. Those states were tested for stability only in that functional, from which the others start. The d⁰ molecules of Cr, Ru and Os were tested too, unless a doubt says otherwise, but are taken as open shells only where all four functionals prefer that by 8 kJ/mol or more, since exact exchange favours it. Other singlet molecules are restricted and untested. r²SCAN has no exact exchange, and usually puts barriers too low. Spin–orbit coupling is left out, but for the levels of free O, OH and halogen atoms, which are from separate first-order PBE0 runs in our DFT code.", "thermal_terms": "Ideal gases at 1 bar, of rigid rotors with unscaled harmonic vibrations, each in one conformer. The entropy of modes under about 100 cm⁻¹ is damped by Grimme's formula. All the methods share these terms.", "rates": "Transition-state theory from the free reactants over each saddle, with Eckart's tunnelling. That is in series with their meeting, as hard spheres 5 Å across, and with the products' parting, by detailed balance with such a meeting (or for a single product, with its falling apart at kT/h). They're forward rates, in the limit of high pressure, with any complex in a steady state. An error of 10 kJ/mol changes one eightfold at 300 °C. The shared entropies' error can be tenfold too, and isn't in the spread."}, "known_errors": ["Against measurements on small molecules, ωB97M-V missed three of our five marks. Its reaction enthalpies are off by 7 kJ/mol on average (8%) in 27 cases with no transition metal, which passed, and by 20 (24%) in 14 with one, which missed. Its 16 rates of abstraction are off threefold on average, which passed. Its 12 other rates are off twentyfold, and their changes between like cases by 106%, which missed. The worst are its only two of transition metals: Ti(NMe2)4 with NH3 is ten million times too slow, for no known reason, and Fe(CO)4 with H2, which changes spin, 20,000 times too fast. Its 20 activation energies are off by 7 kJ/mol (42%), which missed. In that order CCSD(T), which lacks that Ti case, is off by 6%, 16%, elevenfold, eightfold and 21%. Four more cases have no calculated rate. Nearly all the rates are of silanes and germanes, and none is of Mo, W, Ru, Rh or Ir, nor of an exchange between centres, a silylation, an addition to an oxo or a transfer of O.", "In 47 random cases with a rate, most of them small, a separate search from other random starts gave one over ten times higher in 1 (2%), by 300,000 times, and over ten times lower in 2.", "DFT refines only the potential's lowest saddle for a stage, unless that fails. "], "molecules": {"Rh(EtCp)(cod)": {"spin": "singlet", "reacting_bonds": ["C–H 1.10 Å, order 0.93"], "charges_e": ["Rh +0.35", "C -0.08"], "dipole_D": 0.41, "symmetry_number": 1}, "CH3": {"spin": "doublet", "dipole_D": 0.0, "symmetry_number": 6}, "Rh(cyclo[CH2CH2CHCHCH2CHCHCH])(EtCp)": {"spin": "doublet", "charges_e": ["Rh +0.35"], "dipole_D": 0.48, "symmetry_number": 1}, "CH4": {"spin": "singlet", "reacting_bonds": ["C–H 1.10 Å, order 1.00"], "dipole_D": 0.0, "symmetry_number": 12}}, "reaction_enthalpy_at_298_K_kJ_mol": {"ωB97M-V": -69.5, "PW6B95-D3(BJ)": -81.3, "PBE0-D3(BJ)": -69.8, "r²SCAN-D4": -68.7, "range": "12.6 kJ/mol, 17% of their mean size", "signs": "agree"}, "of_which_zero_point_kJ_mol": 2.0, "reaction_entropy_at_298_K_J_mol_K": 4.4, "ωB97M-V_reaction_free_energy_at_1_bar_kJ_mol": {"100 °C": -71.1, "200 °C": -71.4, "300 °C": -71.7, "400 °C": -71.9}, "paths": [{"whole_spin": "doublet", "tries": 224, "path": "The lowest found. A lower one may exist.", "stages": [{"saddle_between": "the reactants' complex and the products' complex, by descents on the potential, whose saddle is like this one", "imaginary_mode_cm-1": "1556i", "enthalpy_over_the_free_reactants_at_298_K_kJ_mol": {"ωB97M-V": 34.4, "PW6B95-D3(BJ)": 21.7, "PBE0-D3(BJ)": 17.3, "r²SCAN-D4": 14.9, "range": "19.5 kJ/mol, 88% of their mean size", "signs": "agree"}, "of_which_zero_point_kJ_mol": -3.5, "entropy_at_298_K_J_mol_K": -135.4, "parting": ["C–H 1.28 Å, order 0.56"], "forming": ["C–H 1.44 Å, order 0.48"], "charge_on_the_first_reactants_atoms_e": 0.04, "spin_on_them": 0.45, "structure_Å": "Rh 0.00 0.00 0.00; C -2.45 0.64 2.89; H -3.09 1.33 3.46; H -2.73 0.69 1.82; H -2.66 -0.38 3.24; C -0.97 0.99 3.07; H -0.70 0.92 4.14; H -0.80 2.04 2.79; C -0.03 0.13 2.28; C -0.21 -1.22 1.90; H -1.08 -1.84 2.12; C 0.94 -1.64 1.14; H 1.10 -2.64 0.73; C 1.88 -0.57 1.11; H 2.87 -0.58 0.66; C 1.24 0.54 1.75; H 1.68 1.54 1.88; C -0.15 -0.81 -1.94; H 0.50 -1.69 -2.01; C -1.38 -0.99 -1.24; H -1.58 -1.99 -0.84; C -2.60 -0.15 -1.45; H -3.39 -0.43 -0.74; H -3.11 -0.45 -2.58; C -2.33 1.36 -1.44; H -3.21 1.89 -1.05; H -2.18 1.74 -2.46; C -1.11 1.69 -0.58; H -1.33 2.28 0.32; C 0.21 1.78 -1.08; H 0.89 2.45 -0.54; C 0.61 1.53 -2.53; H 1.71 1.47 -2.56; H 0.33 2.38 -3.17; C 0.02 0.21 -3.06; H -0.95 0.38 -3.55; H 0.68 -0.20 -3.83; C -3.62 -0.74 -3.90; H -2.89 -1.44 -4.31; H -3.65 0.23 -4.41; H -4.61 -1.18 -3.72"}], "lowest_complexes_found": [{"what": "the reactants' complex", "enthalpy_over_the_free_reactants_at_298_K_kJ_mol": {"ωB97M-V": -1.9, "PW6B95-D3(BJ)": -2.2, "PBE0-D3(BJ)": -2.8, "r²SCAN-D4": -1.3, "range": "1.5 kJ/mol, of values near zero", "signs": "too near zero to tell"}, "entropy_at_298_K_J_mol_K": -93.5, "parting": ["C–H 1.10 Å, order 0.94"], "forming": ["C–H 5.31 Å, order 0.00"], "charge_on_the_first_reactants_atoms_e": -0.02, "spin_on_them": 0.04}]}], "rates": {"°C": [100, 200, 300, 400], "log10_rate_constant_cm3_per_molecule_and_s": {"ωB97M-V": [-17.7, -16.9, -16.2, -15.8], "PW6B95-D3(BJ)": [-16.0, -15.5, -15.1, -14.8], "PBE0-D3(BJ)": [-15.4, -15.0, -14.7, -14.5], "r²SCAN-D4": [-15.1, -14.8, -14.5, -14.3], "range": [2.6, 2.1, 1.7, 1.5]}, "ωB97M-V_log10_chance_per_collision": [-8.4, -7.7, -7.1, -6.7], "ωB97M-V_limited_at_300_°C_by": "a saddle", "ωB97M-V_tunnelling_factor_at_the_highest_saddle": [5.5, 2.8, 2.0, 1.6]}, "run_times": ["search over shapes, conformers and spins, with the learned potential OrbMol-v2, 2 runs (36 to 37 atoms): 218 to 287 s each on 16 vCPUs (AMD EPYC, Intel Xeon).", "ωB97X-D3(BJ) relaxations and vibrations, and single points in four functionals, in PySCF, 2 runs (36 to 37 atoms): 8,662 to 13,464 s each on 16 vCPUs (AMD EPYC, Intel Xeon).", "search over shapes, conformers and spins, with the learned potential OrbMol-v2, 2 runs (4 to 5 atoms): 9 to 13 s each on 4 vCPUs (AMD EPYC, Intel Xeon).", "ωB97X-D3(BJ) relaxations and vibrations, and single points in four functionals, in PySCF, 2 runs (4 to 5 atoms): 15 to 17 s each on 4 vCPUs (AMD EPYC).", "search for a reaction's path, with the learned potential OrbMol-v2, 2 runs (41 atoms): 1,250 to 3,960 s each on 16 vCPUs (AMD EPYC, Intel Xeon).", "ωB97X-D3(BJ) saddle search and vibrations, and single points in four functionals, in PySCF (41 atoms): 12,930 s on 16 vCPUs (AMD EPYC).", "ωB97X-D3(BJ) relaxation of a complex, its vibrations, and single points in four functionals, in PySCF (41 atoms): 17,553 s on 16 vCPUs (AMD EPYC)."]}